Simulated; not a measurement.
{"material": "amorphous Al₆₆Si₂₄Ta₁₀ oxide", "family": "silicate, aluminate and oxynitride glasses", "design": {"Al": 66, "Mg": 0, "Sr": 0, "La": 0, "Y": 0, "Sc": 0, "Ta": 10, "Ti": 0, "nitrogen": 0}, "nominal_atomic_percent": {"Al": 24.27, "Si": 8.82, "Ta": 3.68, "O": 63.23}, "method": "One small cell of this glass, which a learned potential quenched from the melt. r²SCAN in the DFT code relaxed the atoms without spin, in a cell whose volume the potential had set, and HSE06 was run on the result. A gap lies between a cell's highest filled and lowest empty levels at Γ, so tail and defect states count. The formation energy is from the elements' crystals and O₂ and N₂ molecules, with no correction. The quench is many orders of magnitude faster than any real melt's, and the glass has no hydrogen or pores, so a deposited film may be denser or lighter. This composition may crystallise or unmix when it is really melted.", "check_against_measurements": "None of these values has been checked against measurements.", "atoms_in_the_cell": {"Al": 19, "O": 50, "Si": 7, "Ta": 3}, "shows_crystalline_order": false, "formation_energy_ev_per_atom": -3.042, "r2scan_gap_ev": 4.523, "hse06_gap_ev": 5.645, "relaxation": {"converged": true, "steps": 8, "energy_change_ev": -0.106, "largest_force_left_ev_per_angstrom": 0.036}, "structure_from_the_learned_potential": {"cubic_cell_side_angstrom": 10.06, "positions_angstrom": {"Al": [[8.415, 0.6, 8.37], [1.44, 8.767, 2.414], [3.278, 6.114, 9.407], [5.568, 8.291, 5.329], [8.463, 6.164, 0.901], [6.386, 5.041, 9.406], [3.484, 9.227, 10.006], [0.676, 9.985, 7.037], [3.031, 1.661, 7.632], [3.979, 4.903, 1.574], [3.129, 8.657, 7.381], [2.225, 0.867, 4.565], [1.642, 7.588, 4.97], [5.708, 2.539, 7.59], [0.283, 9.074, 0.174], [9.638, 1.177, 2.737], [6.449, 4.753, 6.035], [6.807, 1.619, 2.309], [4.838, 2.535, 4.817]], "O": [[1.9, 0.956, 6.257], [8.039, 5.3, 5.76], [4.612, 5.688, 2.94], [0.011, 9.744, 1.846], [1.53, 8.463, 6.607], [4.35, 2.059, 6.478], [9.143, 0.645, 6.685], [5.82, 2.443, 1.138], [8.685, 0.885, 4.159], [4.808, 4.308, 5.085], [4.83, 8.324, 0.748], [3.417, 3.181, 1.449], [0.342, 4.754, 6.722], [9.054, 7.02, 7.457], [7.751, 9.083, 8.743], [6.051, 1.578, 3.908], [9.399, 7.535, 0.002], [6.916, 1.275, 7.64], [1.075, 1.739, 3.505], [7.228, 6.579, 9.336], [1.887, 4.401, 3.034], [0.905, 2.649, 1.358], [4.771, 5.292, 0.033], [2.479, 5.756, 0.974], [0.181, 9.906, 8.74], [4.444, 2.355, 8.968], [4.249, 8.887, 6.17], [3.735, 0.675, 0.88], [1.942, 8.717, 0.725], [1.309, 7.092, 2.878], [5.65, 6.48, 5.433], [7.44, 7.011, 2.012], [6.662, 2.9, 5.837], [3.441, 7.715, 8.818], [7.057, 10.006, 1.836], [1.78, 2.793, 8.011], [7.73, 4.52, 0.445], [1.944, 9.25, 4.015], [5.301, 8.431, 3.606], [6.119, 4.329, 7.82], [0.091, 6.822, 5.109], [3.306, 2.152, 3.83], [3.022, 6.499, 4.962], [9.849, 5.297, 1.65], [8.766, 1.922, 9.485], [2.434, 5.284, 8.214], [6.903, 9.363, 5.604], [8.448, 2.342, 2.088], [3.073, 0.053, 8.429], [0.133, 4.383, 9.253]], "Si": [[1.289, 5.654, 2.15], [2.092, 2.81, 2.607], [1.211, 4.278, 8.012], [9.41, 5.962, 6.224], [4.386, 2.078, 0.535], [8.324, 7.613, 8.738], [4.391, 5.812, 4.537]], "Ta": [[9.331, 3.28, 0.486], [6.171, 8.391, 2.004], [7.496, 1.038, 5.566]]}}, "structure_relaxed_by_dft": {"cubic_cell_side_angstrom": 10.06, "positions_angstrom": {"Al": [[8.411, 0.598, 8.387], [1.466, 8.758, 2.427], [3.272, 6.107, 9.391], [5.537, 8.317, 5.304], [8.456, 6.177, 0.901], [6.398, 5.046, 9.406], [3.511, 9.218, 9.99], [0.668, 9.975, 7.048], [3.016, 1.66, 7.619], [3.975, 4.906, 1.577], [3.125, 8.66, 7.371], [2.227, 0.878, 4.567], [1.625, 7.575, 4.998], [5.702, 2.542, 7.593], [0.307, 9.061, 0.181], [9.614, 1.133, 2.764], [6.43, 4.749, 6.039], [6.819, 1.631, 2.308], [4.87, 2.539, 4.836]], "O": [[1.884, 0.948, 6.252], [8.014, 5.312, 5.763], [4.585, 5.676, 2.959], [0.02, 9.714, 1.86], [1.515, 8.447, 6.629], [4.354, 2.028, 6.483], [9.13, 0.624, 6.705], [5.833, 2.458, 1.136], [8.715, 0.84, 4.205], [4.79, 4.315, 5.105], [4.854, 8.319, 0.728], [3.436, 3.173, 1.462], [0.327, 4.767, 6.717], [9.057, 7.046, 7.436], [7.729, 9.081, 8.748], [6.085, 1.575, 3.918], [9.412, 7.532, 10.046], [6.937, 1.305, 7.657], [1.093, 1.717, 3.451], [7.253, 6.573, 9.326], [1.88, 4.399, 3.047], [0.953, 2.68, 1.311], [4.776, 5.298, 0.043], [2.469, 5.733, 0.958], [0.171, 9.908, 8.758], [4.436, 2.348, 8.973], [4.211, 8.923, 6.133], [3.768, 0.663, 0.891], [1.966, 8.717, 0.737], [1.339, 7.082, 2.875], [5.622, 6.506, 5.432], [7.423, 7.032, 1.989], [6.622, 2.896, 5.844], [3.457, 7.711, 8.805], [7.052, 10.028, 1.803], [1.76, 2.784, 8.003], [7.739, 4.513, 0.45], [1.953, 9.246, 4.029], [5.274, 8.46, 3.581], [6.106, 4.329, 7.829], [0.068, 6.816, 5.079], [3.319, 2.157, 3.844], [3.003, 6.494, 4.997], [9.854, 5.296, 1.643], [8.801, 1.931, 9.502], [2.437, 5.28, 8.189], [6.864, 9.398, 5.618], [8.474, 2.318, 2.103], [3.055, 0.049, 8.427], [0.136, 4.37, 9.238]], "Si": [[1.29, 5.648, 2.149], [2.096, 2.814, 2.593], [1.206, 4.276, 7.988], [9.395, 5.969, 6.212], [4.399, 2.07, 0.53], [8.331, 7.624, 8.725], [4.366, 5.813, 4.561]], "Ta": [[9.359, 3.297, 0.49], [6.17, 8.418, 1.992], [7.5, 1.041, 5.589]]}}, "run_times": ["a learned potential's quench at 7 K/ps in LAMMPS, 4 melts to a run, 4 runs (400 to 402 atoms): 3,631 to 4,289 s each on 4 vCPUs (AMD EPYC).", "a learned potential's quench of 6 small cells in LAMMPS (79 atoms): 223 s on 4 vCPUs (AMD EPYC).", "r²SCAN relaxation, 6 runs (79 atoms): 27 to 68 s each on 16 vCPUs (AMD EPYC).", "r²SCAN single point, 6 runs (79 atoms): 6 to 11 s each on 16 vCPUs (AMD EPYC, Intel Xeon).", "HSE06 single point, 6 runs (79 atoms): 13 to 36 s each on 16 vCPUs (AMD EPYC, Intel Xeon)."]}